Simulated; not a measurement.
{"reaction": "SiH2Cl2 + SiH2Cl2 → SiHCl3 + SiH3Cl", "what": "Exchange of ligands in the gas: H on Si changes places with Cl on the Si of SiH2Cl2.", "about": "One reaction of two uncharged molecules in the gas. The first is a precursor for atomic layer or chemical vapour deposition, a fragment of one or the product of its earlier exchanges, and the other a co-reactant, etchant, by-product or radical that it may meet. Such reactions run where doses overlap, and are only analogues of those on a surface. The reaction was listed by rule, so the same pair may react faster in another way, and its molecules may never have been made. Each is taken as a monomer, though some, such as BH3 and many of Al's, dimerise. Formulas show which atoms are joined, and no multiple bonds.", "method": {"program": "PySCF 2.15.1, in Gaussian basis sets with density fitting. Elements beyond Kr have scalar-relativistic core potentials, and lighter ones no relativity.", "search": "The learned potential OrbMol-v2 searched each molecule's shapes, conformers and spins. It sought the path from random guesses with the bonds half made, and by drawing the free molecules together, and followed each saddle down on both sides. Isomers of one complex are taken to interconvert freely.", "structures": "The lowest few forms of each molecule and the lowest path's saddles were relaxed in ωB97X-D3(BJ), in def2-TZVP with def2-SVP on C and H. So were that path's intermediates, and the reactants' complex and the deepest one where the potential binds them by over 34 kJ/mol, in one whole spin. That functional also gave the harmonic vibrations (by finite differences), the dipoles, the Mayer bond orders and the Hirshfeld charges, whose free atoms are spherical, spin-restricted Hartree–Fock ones.", "energies": "Single points on those structures in def2-TZVPD, with no counterpoise correction. ωB97M-V is the main method, and each molecule has the spin that is lowest in it. Open shells are unrestricted, and so is a singlet saddle, pair's complex or molecule with a partly filled d shell, where ωB97X-D3(BJ) finds that lower. Those states were tested for stability only in that functional, from which the others start. The d⁰ molecules of Cr, Ru and Os were tested too, unless a doubt says otherwise, but are taken as open shells only where all four functionals prefer that by 8 kJ/mol or more, since exact exchange favours it. Other singlet molecules are restricted and untested. r²SCAN has no exact exchange, and usually puts barriers too low. Spin–orbit coupling is left out, but for the levels of free O, OH and halogen atoms, which are from separate first-order PBE0 runs in our DFT code.", "CCSD(T)": "On restricted Hartree–Fock orbitals with a frozen core, in def2-TZVPP, plus MP2's change on going to def2-QZVPP. It isn't extrapolated to a complete basis. Transition metals' outer s and p shells, and the d shells of Ga to Br and In to I, are correlated in these valence bases with no counterpoise correction, which overbinds their saddles and complexes (by up to 26 kJ/mol, or 39%, in a few tests in MP2).", "thermal_terms": "Ideal gases at 1 bar, of rigid rotors with unscaled harmonic vibrations, each in one conformer. The entropy of modes under about 100 cm⁻¹ is damped by Grimme's formula. All the methods share these terms.", "rates": "Transition-state theory from the free reactants over each saddle, with Eckart's tunnelling. That is in series with their meeting, as hard spheres 5 Å across, and with the products' parting, by detailed balance with such a meeting (or for a single product, with its falling apart at kT/h). They're forward rates, in the limit of high pressure, with any complex in a steady state. An error of 10 kJ/mol changes one eightfold at 300 °C. The shared entropies' error can be tenfold too, and isn't in the spread."}, "known_errors": ["Against measurements on small molecules, ωB97M-V missed three of our five marks. Its reaction enthalpies are off by 7 kJ/mol on average (8%) in 27 cases with no transition metal, which passed, and by 20 (24%) in 14 with one, which missed. Its 16 rates of abstraction are off threefold on average, which passed. Its 12 other rates are off twentyfold, and their changes between like cases by 106%, which missed. The worst are its only two of transition metals: Ti(NMe2)4 with NH3 is ten million times too slow, for no known reason, and Fe(CO)4 with H2, which changes spin, 20,000 times too fast. Its 20 activation energies are off by 7 kJ/mol (42%), which missed. In that order CCSD(T), which lacks that Ti case, is off by 6%, 16%, elevenfold, eightfold and 21%. Four more cases have no calculated rate. Nearly all the rates are of silanes and germanes, and none is of Mo, W, Ru, Rh or Ir, nor of an exchange between centres, a silylation, an addition to an oxo or a transfer of O.", "In 47 random cases with a rate, most of them small, a separate search from other random starts gave one over ten times higher in 1 (2%), by 300,000 times, and over ten times lower in 2.", "DFT refines only the potential's lowest saddle for a stage, unless that fails. "], "molecules": {"SiH2Cl2": {"spin": "singlet", "reacting_bonds": ["Si–H 1.47 Å, order 0.94", "Si–Cl 2.04 Å, order 1.18"], "charges_e": ["Si +0.35"], "dipole_D": 1.23, "symmetry_number": 2}, "SiHCl3": {"spin": "singlet", "reacting_bonds": ["Si–Cl 2.03 Å, order 1.22"], "charges_e": ["Si +0.35"], "dipole_D": 0.83, "symmetry_number": 3}, "SiH3Cl": {"spin": "singlet", "reacting_bonds": ["Si–H 1.48 Å, order 0.95"], "charges_e": ["Si +0.34"], "dipole_D": 1.34, "symmetry_number": 3}}, "reaction_enthalpy_at_298_K_kJ_mol": {"ωB97M-V": -0.3, "PW6B95-D3(BJ)": 0.2, "PBE0-D3(BJ)": 0.0, "r²SCAN-D4": -0.5, "CCSD(T)": 0.2, "range": "0.7 kJ/mol, of values near zero", "signs": "too near zero to tell"}, "of_which_zero_point_kJ_mol": -1.6, "reaction_entropy_at_298_K_J_mol_K": -8.9, "ωB97M-V_reaction_free_energy_at_1_bar_kJ_mol": {"100 °C": 3.0, "200 °C": 3.9, "300 °C": 4.7, "400 °C": 5.6}, "paths": [{"whole_spin": "singlet", "tries": 192, "path": "The lowest found. A lower one may exist.", "stages": [{"saddle_between": "the reactants' complex and the products' complex, by descents in DFT", "imaginary_mode_cm-1": "153i", "enthalpy_over_the_free_reactants_at_298_K_kJ_mol": {"ωB97M-V": 170.3, "PW6B95-D3(BJ)": 158.1, "PBE0-D3(BJ)": 153.9, "r²SCAN-D4": 158.8, "CCSD(T)": 181.3, "range": "27.4 kJ/mol, 17% of their mean size", "signs": "agree"}, "of_which_zero_point_kJ_mol": 3.0, "entropy_at_298_K_J_mol_K": -161.4, "parting": ["Si–H 1.58 Å, order 0.51", "Si–Cl 2.36 Å, order 0.61"], "forming": ["Si–Cl 2.45 Å, order 0.53", "Si–H 1.63 Å, order 0.42"], "other_bonds_between_the_two": ["Si–Si 2.87 Å, order 0.20"], "charge_on_the_first_reactants_atoms_e": 0.05, "structure_Å": "Cl 0.00 0.00 0.00; Si 1.66 -1.20 0.33; H 1.03 -2.42 0.83; H 2.16 -0.02 1.26; Cl 2.63 -1.19 -1.44; Cl 3.03 2.24 1.75; Si 3.69 0.26 1.74; H 3.96 0.04 3.17; H 4.71 0.30 0.68; Cl 3.63 -2.09 1.49"}]}], "rates": {"°C": [100, 200, 300, 400], "log10_rate_constant_cm3_per_molecule_and_s": {"ωB97M-V": [-38.8, -33.6, -30.2, -27.8], "PW6B95-D3(BJ)": [-37.1, -32.3, -29.1, -26.9], "PBE0-D3(BJ)": [-36.5, -31.8, -28.7, -26.6], "r²SCAN-D4": [-37.2, -32.3, -29.2, -26.9], "CCSD(T)": [-40.3, -34.8, -31.2, -28.7], "range": [3.8, 3.0, 2.5, 2.1]}, "ωB97M-V_log10_chance_per_collision": [-29.0, -23.9, -20.5, -18.2], "ωB97M-V_limited_at_300_°C_by": "a saddle", "ωB97M-V_tunnelling_factor_at_the_highest_saddle": [1.0, 1.0, 1.0, 1.0]}, "run_times": ["search over shapes, conformers and spins, with the learned potential OrbMol-v2, 3 runs (5 atoms): 12 to 15 s each on 4 vCPUs (AMD EPYC, Intel Xeon).", "ωB97X-D3(BJ) relaxations and vibrations, and single points in four functionals, in PySCF, 2 runs (5 atoms): 37 to 66 s each on 4 vCPUs (AMD EPYC).", "ωB97X-D3(BJ) relaxations and vibrations, and single points in four functionals, in PySCF (5 atoms): 83 s on 8 vCPUs (Intel Xeon).", "search for a reaction's path, with the learned potential OrbMol-v2, 2 runs (10 atoms): 216 to 309 s each on 16 vCPUs (AMD EPYC).", "ωB97X-D3(BJ) saddle search and vibrations, and single points in four functionals, in PySCF (10 atoms): 1,248 s on 8 vCPUs (AMD EPYC).", "CCSD(T) in a triple-zeta basis, and MP2 in that and a quadruple-zeta one, in PySCF (10 atoms): 507 s on 16 vCPUs (AMD EPYC).", "CCSD(T) in a triple-zeta basis, and MP2 in that and a quadruple-zeta one, in PySCF, 3 runs (5 atoms): 24 to 143 s each on 4 vCPUs (AMD EPYC)."]}